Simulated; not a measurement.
{"series": "O at the grain boundaries of W (bcc)", "what_changes": "the boundary", "about": "These values are gathered from the members' own records, and the series may have further members that aren't given here. A pair of members is compared in the methods that have both. The methods disagree on it if two put it in opposite orders, each by more than any stated margin, and it's otherwise too close to tell if one is within that margin. Signs are counted likewise. A percentage is null where the mean size is within the margin. Agreement between methods doesn't show that they're right.", "quantities": [{"quantity": "segregation energy, in eV: the guest's lowest form at the boundary less its lowest in the bulk, so negative where it's bound", "methods_and_checks": ["r²SCAN relaxations, from a learned potential's search, with the other methods as single points on those structures, scaled to their own lattices. They're at 0 K, with one guest in a small periodic cell. In our tests on 14 cases in metals, twice the area moved the lowest segregation energy by 0.04 eV on average (6% of the mean size, and at most 0.20 eV), and the change in the work of separation by 0.05 eV on average (5% of the mean size, and at most 0.39 eV). Harder searches on other potentials found a form over 0.05 eV lower, in the bulk or at the boundary, in none of 40 random cases, and on the faces in 1 of 40. This sort missed its lab check, of segregation energies in metals. Differences between guests' enthalpies in one metal were off by 0.43 eV, or 139% of their measured size. The median of three of our higher-energy boundaries stood for a polycrystal. Ours is the lowest site's energy at 0 K, while a measurement is made hot, and averages over many sites."], "members": [{"member": "Σ3 (112)[1-10] symmetric tilt boundary", "r²SCAN": -1.77, "PBEsol": -1.67, "RPBE": -1.53}, {"member": "Σ5 (310)[001] symmetric tilt boundary", "r²SCAN": -2.74, "PBEsol": -2.66, "RPBE": -2.52}, {"member": "Σ13 (510)[001] symmetric tilt boundary", "r²SCAN": -3.44, "PBEsol": -3.21, "RPBE": -3.15}, {"member": "Σ7 (321)[-111] symmetric tilt boundary", "r²SCAN": -3.05, "PBEsol": -2.93, "RPBE": -2.84}, {"member": "Σ3 (111)[1-10] symmetric tilt boundary", "note": "Some forms at the boundary were set aside, since their host stayed below the clean cell's energy without the guest. So that cell isn't its own lowest form.", "r²SCAN": -3.36, "PBEsol": -3.15, "RPBE": -2.97}, {"member": "Σ9 (114)[1-10] symmetric tilt boundary", "r²SCAN": -3.14, "PBEsol": -2.97, "RPBE": -2.84}, {"member": "Σ19 (116)[1-10] symmetric tilt boundary", "r²SCAN": -3.62, "PBEsol": -3.42, "RPBE": -3.33}, {"member": "Σ17 (530)[001] symmetric tilt boundary", "r²SCAN": -2.97, "PBEsol": -2.82, "RPBE": -2.75}, {"member": "Σ5 (210)[001] symmetric tilt boundary", "r²SCAN": -3.41, "PBEsol": -3.22, "RPBE": -3.11}, {"member": "Σ9 (221)[1-10] symmetric tilt boundary", "r²SCAN": -3.54, "PBEsol": -3.47, "RPBE": -3.28}], "agreement": {"margin": 0.05, "all methods": {"on_each_member's_sign": {"agree": 10, "disagree": 0}, "on_each_pair's_order": {"agree": 41, "disagree": 0, "too_close_to_tell": 4}}, "PBEsol against r²SCAN": {"on_each_member's_sign": {"agree": 10, "disagree": 0}, "on_each_pair's_order": {"agree": 41, "disagree": 0, "too_close_to_tell": 4}, "mean_difference": 0.152, "mean_absolute_difference_as_percent_of_the_mean_size": 4.9, "mean_absolute_difference_in_changes_between_members_as_percent_of_their_mean_size": 11.9}, "RPBE against r²SCAN": {"on_each_member's_sign": {"agree": 10, "disagree": 0}, "on_each_pair's_order": {"agree": 41, "disagree": 0, "too_close_to_tell": 4}, "mean_difference": 0.272, "mean_absolute_difference_as_percent_of_the_mean_size": 8.8, "mean_absolute_difference_in_changes_between_members_as_percent_of_their_mean_size": 10.7}}}, {"quantity": "change in the ideal work of separation, in eV for each guest, when the boundary is parted into two free faces, with the guest in its lowest form on or just under either face", "methods_and_checks": ["r²SCAN relaxations, from a learned potential's search, with the other methods as single points on those structures, scaled to their own lattices. They're at 0 K, with one guest in a small periodic cell. In our tests on 14 cases in metals, twice the area moved the lowest segregation energy by 0.04 eV on average (6% of the mean size, and at most 0.20 eV), and the change in the work of separation by 0.05 eV on average (5% of the mean size, and at most 0.39 eV). Harder searches on other potentials found a form over 0.05 eV lower, in the bulk or at the boundary, in none of 40 random cases, and on the faces in 1 of 40. This sort passed its lab check, of the sign of a guest's effect on cohesion in metals. Most of those measurements are loose, and the size of the change is unchecked."], "members": [{"member": "Σ3 (112)[1-10] symmetric tilt boundary", "r²SCAN": -3.69, "PBEsol": -3.54, "RPBE": -3.86}, {"member": "Σ5 (310)[001] symmetric tilt boundary", "r²SCAN": -2.81, "PBEsol": -2.63, "RPBE": -2.86}, {"member": "Σ13 (510)[001] symmetric tilt boundary", "r²SCAN": -2.13, "PBEsol": -2.01, "RPBE": -2.19}, {"member": "Σ7 (321)[-111] symmetric tilt boundary", "r²SCAN": -2.46, "PBEsol": -2.31, "RPBE": -2.6}, {"member": "Σ3 (111)[1-10] symmetric tilt boundary", "note": "Some forms at the boundary were set aside, since their host stayed below the clean cell's energy without the guest. So that cell isn't its own lowest form.", "r²SCAN": -1.09, "PBEsol": -1.05, "RPBE": -1.45}, {"member": "Σ9 (114)[1-10] symmetric tilt boundary", "r²SCAN": -2.04, "PBEsol": -1.98, "RPBE": -2.31}, {"member": "Σ19 (116)[1-10] symmetric tilt boundary", "note": "In r²SCAN, on the faces, the cell without the guest is magnetic, which may be an artefact.", "r²SCAN": -1.67, "PBEsol": -1.69, "RPBE": -1.88}, {"member": "Σ17 (530)[001] symmetric tilt boundary", "r²SCAN": -2.88, "PBEsol": -2.72, "RPBE": -2.89}, {"member": "Σ5 (210)[001] symmetric tilt boundary", "r²SCAN": -2.36, "PBEsol": -2.28, "RPBE": -2.46}, {"member": "Σ9 (221)[1-10] symmetric tilt boundary", "r²SCAN": -1.79, "PBEsol": -1.6, "RPBE": -2.01}], "agreement": {"margin": 0.05, "all methods": {"on_each_member's_sign": {"agree": 10, "disagree": 0}, "on_each_pair's_order": {"agree": 41, "disagree": 2, "too_close_to_tell": 2}}, "PBEsol against r²SCAN": {"on_each_member's_sign": {"agree": 10, "disagree": 0}, "on_each_pair's_order": {"agree": 42, "disagree": 1, "too_close_to_tell": 2}, "mean_difference": 0.111, "mean_absolute_difference_as_percent_of_the_mean_size": 5.0, "mean_absolute_difference_in_changes_between_members_as_percent_of_their_mean_size": 9.4}, "RPBE against r²SCAN": {"on_each_member's_sign": {"agree": 10, "disagree": 0}, "on_each_pair's_order": {"agree": 43, "disagree": 1, "too_close_to_tell": 1}, "mean_difference": -0.159, "mean_absolute_difference_as_percent_of_the_mean_size": 6.9, "mean_absolute_difference_in_changes_between_members_as_percent_of_their_mean_size": 15.2}}}]}